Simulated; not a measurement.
{"formula": "Ti(AsO4)F", "space_group": "C2/c", "property": "effective masses", "method": {"name": "r²SCAN without spin–orbit coupling or phonons, as the bare bands' conductivity masses, averaged over each edge's carriers at 300 K", "program": "The DFT code and BoltzTraP2 26.3.1"}, "notes": ["A carrier's mass is the harmonic mean over directions.", "The distance to the next band is the least at one k-point, among the states within 0.1 eV of the edge.", "Coordinates of k are in the reciprocal axes of the conventional cell.", "The remaining notes are on the crystal's structure and ground state.", "In a wide-gap oxide of Ti, V, Nb, Ta, Mo or W, the gap in r²SCAN is typically 0 to 15% below the measured edge of absorption, by our tests."], "caution": "Some of these results are doubtful; see the notes after them.", "structure": {"cell": {"a": 7.58, "b": 7.289, "c": 7.474, "beta": 119.65}, "sites": [["Ti", "4c", 0.25, 0.25, 0], ["As", "4e", 0, 0.1342, 0.25], ["O", "8f", 0.1156, 0.2702, 0.1589], ["O", "8f", 0.1716, -0.0007, 0.9412], ["F", "4e", 0, 0.6797, 0.25]], "relaxed_in": "r²SCAN", "starting_structure": "a guess, made by putting other elements into another crystal's structure, and relaxing or resizing it with learned potentials"}, "values": {"electron_mass_mₑ": 3.1, "electron_masses_by_direction_mₑ": {"at 2° from c": 2.2, "along b": 3.5, "at 2° from the normal to the bc plane": 4.1}, "electron_density_of_states_mass_mₑ": 3.8, "effective_density_of_conduction_states_at_300_K_per_cm3": 1.8e+20, "conduction_bottom_at": "zone-boundary point k = (0, 1, 0)", "distance_to_the_next_conduction_band_eV": 0.1, "hole_mass_mₑ": 3.4, "hole_masses_by_direction_mₑ": {"along b": 2.5, "at 16° from c": 2.9, "at 16° from the normal to the bc plane": 7.0}, "hole_density_of_states_mass_mₑ": 3.6, "effective_density_of_valence_states_at_300_K_per_cm3": 1.7e+20, "valence_top_at": "Γ", "distance_to_the_next_valence_band_eV": 0.18}, "ground_state": {"method": "r²SCAN", "program": "dft", "energy_above_hull_meV_per_atom": 0, "magnetic_order": "none"}, "notes_on_the_results": {"on_the_method": {"known_error": "We have no test on bands as narrow as its electrons' and holes', whose masses depend strongly on the functional, and whose real carriers often hop as small polarons."}}, "run_times": {"this_property": ["r²SCAN single point with band energies, 5 runs (14 atoms, 63 k-points): from 7 s (bands at 89 k-points) to 16 s (bands at 320 k-points) on 16 vCPUs (AMD EPYC), summing to 58 s.", "BoltzTraP2, band interpolation and Boltzmann transport (14 atoms, 10 bands, 436 irreducible k-points): 9 s on 4 vCPUs (Intel Xeon).", "Together these used 16 vCPU-minutes."]}}